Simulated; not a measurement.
{"series": "Adsorption of SiH3(NiPr2) on α-Al₂O₃(0001)", "what_changes": "how the surface is ended", "about": "These values are gathered from the members' own records, and the series may have further members that aren't given here. A pair of members is compared in the methods that have both. The methods disagree on it if two put it in opposite orders, each by more than any stated margin, and it's otherwise too close to tell if one is within that margin. Signs are counted likewise. A percentage is null where the mean size is within the margin. Agreement between methods doesn't show that they're right.", "quantities": [{"quantity": "adsorption energy, in eV", "methods_and_checks": ["Plane-wave PAW DFT, with one adsorbate in a periodic slab's cell. A learned potential proposed the poses, r²SCAN+rVV10 relaxed the best, and the other functionals took its lowest structure, which they relaxed again on metals and left as it was elsewhere, so another form may be lower in them. Each value is for the lowest structure found in which the adsorbate stays whole, counted from the clean slab and the free adsorbate, and is negative for binding. A member that reacted in every start, or in effect in its lowest structure, is missing. Reactions weren't searched for and no barrier was calculated, so a member with no remark on a lower product may be only metastable too. Members can also differ in their cell, as each one's coverage shows, and unlike surfaces in their slab's thickness and in how fully they're ended."], "members": [{"member": "bare α-Al₂O₃(0001)", "note": "0.7 per nm²; N bonded to the surface's Al at 2.04 Å; the search also met a lower product of a reaction, at -2.23 eV in r²SCAN+rVV10; its class is unchecked against measurements", "r²SCAN+rVV10": -1.92, "rev-vdW-DF2": -1.72, "RPBE-D3": -1.85, "HSE06-D3": -2.12, "ωB97M-V": -2.05}, {"member": "fluorinated α-Al₂O₃(0001), with 15.3 bridging F per nm²", "note": "0.7 per nm²; no bond to the surface; its class is unchecked against measurements", "r²SCAN+rVV10": -0.45, "rev-vdW-DF2": -0.39, "RPBE-D3": -0.46, "HSE06-D3": -0.54, "ωB97M-V": -0.5}, {"member": "hydroxylated α-Al₂O₃(0001), with 15.3 bridging OH per nm²", "note": "0.7 per nm²; no bond to the surface; its class is unchecked against measurements", "r²SCAN+rVV10": -0.68, "rev-vdW-DF2": -0.58, "RPBE-D3": -0.73, "HSE06-D3": -0.74, "ωB97M-V": -0.74}], "agreement": {"margin": 0.05, "all methods": {"on_each_member's_sign": {"agree": 3, "disagree": 0}, "on_each_pair's_order": {"agree": 3, "disagree": 0}}, "rev-vdW-DF2 against r²SCAN+rVV10": {"on_each_member's_sign": {"agree": 3, "disagree": 0}, "on_each_pair's_order": {"agree": 3, "disagree": 0}, "mean_difference": 0.12, "mean_absolute_difference_as_percent_of_the_mean_size": 11.8, "mean_absolute_difference_in_changes_between_members_as_percent_of_their_mean_size": 9.5}, "RPBE-D3 against r²SCAN+rVV10": {"on_each_member's_sign": {"agree": 3, "disagree": 0}, "on_each_pair's_order": {"agree": 3, "disagree": 0}, "mean_difference": 0.00333, "mean_absolute_difference_as_percent_of_the_mean_size": 4.3, "mean_absolute_difference_in_changes_between_members_as_percent_of_their_mean_size": 8.2}, "HSE06-D3 against r²SCAN+rVV10": {"on_each_member's_sign": {"agree": 3, "disagree": 0}, "on_each_pair's_order": {"agree": 3, "disagree": 0}, "mean_difference": -0.117, "mean_absolute_difference_as_percent_of_the_mean_size": 11.5, "mean_absolute_difference_in_changes_between_members_as_percent_of_their_mean_size": 9.5}, "ωB97M-V against r²SCAN+rVV10": {"on_each_member's_sign": {"agree": 3, "disagree": 0}, "on_each_pair's_order": {"agree": 3, "disagree": 0}, "mean_difference": -0.08, "mean_absolute_difference_as_percent_of_the_mean_size": 7.9, "mean_absolute_difference_in_changes_between_members_as_percent_of_their_mean_size": 5.4}}}]}